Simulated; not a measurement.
{"series": "Wet etching by H₂O₂ with NH₃, as an oxidant, with 3 further water molecules: Si–GeH₃, with H or GeH₃ on the centre", "what_changes": "the number of GeH₃ groups on the centre", "about": "These values are gathered from the members' own records, and the series may have further members that aren't given here. A pair of members is compared in the methods that have both. The methods disagree on it if two put it in opposite orders, each by more than any stated margin, and it's otherwise too close to tell if one is within that margin. Signs are counted likewise. A percentage is null where the mean size is within the margin. Agreement between methods doesn't show that they're right.", "quantities": [{"quantity": "the free-energy barrier at 25 °C, in kJ/mol, as the largest rise from the separate reactants, their complex or an intermediate", "methods_and_checks": ["Each cluster is a free molecule, whose name gives the bond that breaks after a dash, or as atoms 1 and 2 of its SMILES, and one step's rate isn't a film's etch rate. The functionals' values are def2-TZVPD single points by PySCF 2.15.1, in SMD water unless another continuum is named, on B3LYP-D4's structures, which a learned potential proposed, and with B3LYP-D4's vibrations. Any CCSD(T) is Psi4 1.11's DLPNO, with MP2's correction to the basis limit and ωB97M-V's solvation. The separate reactants are the cluster alone, and the etchant with its waters, each at 1 mol/L but for water, which is pure. Every method's barrier is along the path whose top is the lowest found by ωB97M-V, though it may start from a minimum beside that path, and every method's highest free energy is on that same path, which needn't be the lowest by the other methods. These calculations missed their check against measurements. ωB97M-V's barriers are 13 kJ/mol (17%) off on average for molecules in water, and order 49 of 53 clearly different pairs rightly, but its differences are about as far off as the measured ones are large. Against films' etch rates it's 27 kJ/mol (30%) off for Si, Ge and their compounds, and 44 (54%) too low for metals' oxides. It orders only 24 of 35 clear pairs of films rightly, and wrongly makes nitride faster than silica in dilute HF, and Ge slower than Si in H₂O₂.", "In our oxidations by peroxides, ωB97M-V is on average 14 kJ/mol (about 12% of the barrier) above CCSD(T) at 100 highest saddles whose O–O is over 1.7 Å, by up to 49, but on average level with it at 292 shorter ones. So a barrier with a long O–O is probably too high, and its choice between two mechanisms with unlike O–O lengths is unreliable.", "The products' complex is the lowest oxidised form that was found, which may lie further steps beyond the last saddle.", "The etchant's parts start together, and the cost of bringing them together from a dilute bath is left out."], "members": [{"member": "SiH₃–GeH₃", "note": "Oxidation in several steps. Its zero leaves out the coming together of NH₃ and H₂O₂ from a dilute bath, whose free energy is +3 kJ/mol by ωB97M-V at 1 mol/L, from three waters round each. Its record lists a doubt.", "ωB97M-V": 82.3, "PBE0-D3(BJ)": 73.8, "r²SCAN-D4": 52.3, "LC-ωPBE-D3(BJ)": 102.3, "ωB97M-V in C-PCM": 83.7}, {"member": "SiH₂(GeH₃)–GeH₃", "note": "Oxidation in several steps. Its zero leaves out the coming together of NH₃ and H₂O₂ from a dilute bath, whose free energy is +3 kJ/mol by ωB97M-V at 1 mol/L, from three waters round each.", "ωB97M-V": 90.7, "PBE0-D3(BJ)": 81.2, "r²SCAN-D4": 55.4, "LC-ωPBE-D3(BJ)": 114.0, "ωB97M-V in C-PCM": 97.9}, {"member": "SiH(GeH₃)₂–GeH₃", "note": "Oxidation in several steps. Its zero leaves out the coming together of NH₃ and H₂O₂ from a dilute bath, whose free energy is +3 kJ/mol by ωB97M-V at 1 mol/L, from three waters round each.", "ωB97M-V": 83.8, "PBE0-D3(BJ)": 74.2, "r²SCAN-D4": 59.0, "LC-ωPBE-D3(BJ)": 106.6, "ωB97M-V in C-PCM": 83.0}, {"member": "Si(GeH₃)₃–GeH₃", "note": "Oxidation in several steps. Its zero leaves out the coming together of NH₃ and H₂O₂ from a dilute bath, whose free energy is +3 kJ/mol by ωB97M-V at 1 mol/L, from three waters round each.", "ωB97M-V": 99.3, "PBE0-D3(BJ)": 89.8, "r²SCAN-D4": 62.0, "LC-ωPBE-D3(BJ)": 125.6, "ωB97M-V in C-PCM": 99.7}], "agreement": {"margin": 4.0, "all methods": {"on_each_member's_sign": {"agree": 4, "disagree": 0}, "on_each_pair's_order": {"agree": 1, "disagree": 0, "too_close_to_tell": 5}}, "PBE0-D3(BJ) against ωB97M-V": {"on_each_member's_sign": {"agree": 4, "disagree": 0}, "on_each_pair's_order": {"agree": 5, "disagree": 0, "too_close_to_tell": 1}, "mean_difference": -9.27, "mean_absolute_difference_as_percent_of_the_mean_size": 10.4, "mean_absolute_difference_in_changes_between_members_as_percent_of_their_mean_size": 5.7}, "r²SCAN-D4 against ωB97M-V": {"on_each_member's_sign": {"agree": 4, "disagree": 0}, "on_each_pair's_order": {"agree": 2, "disagree": 0, "too_close_to_tell": 4}, "mean_difference": -31.9, "mean_absolute_difference_as_percent_of_the_mean_size": 35.8, "mean_absolute_difference_in_changes_between_members_as_percent_of_their_mean_size": 73.9}, "LC-ωPBE-D3(BJ) against ωB97M-V": {"on_each_member's_sign": {"agree": 4, "disagree": 0}, "on_each_pair's_order": {"agree": 5, "disagree": 0, "too_close_to_tell": 1}, "mean_difference": 23.1, "mean_absolute_difference_as_percent_of_the_mean_size": 25.9, "mean_absolute_difference_in_changes_between_members_as_percent_of_their_mean_size": 33.5}, "ωB97M-V in C-PCM against ωB97M-V": {"on_each_member's_sign": {"agree": 4, "disagree": 0}, "on_each_pair's_order": {"agree": 4, "disagree": 0, "too_close_to_tell": 2}, "mean_difference": 2.05, "mean_absolute_difference_as_percent_of_the_mean_size": 2.8, "mean_absolute_difference_in_changes_between_members_as_percent_of_their_mean_size": 43.2}}}, {"quantity": "the path's highest free energy above the separate reactants at 25 °C, in kJ/mol", "methods_and_checks": ["Each cluster is a free molecule, whose name gives the bond that breaks after a dash, or as atoms 1 and 2 of its SMILES, and one step's rate isn't a film's etch rate. The functionals' values are def2-TZVPD single points by PySCF 2.15.1, in SMD water unless another continuum is named, on B3LYP-D4's structures, which a learned potential proposed, and with B3LYP-D4's vibrations. Any CCSD(T) is Psi4 1.11's DLPNO, with MP2's correction to the basis limit and ωB97M-V's solvation. The separate reactants are the cluster alone, and the etchant with its waters, each at 1 mol/L but for water, which is pure. Every method's barrier is along the path whose top is the lowest found by ωB97M-V, though it may start from a minimum beside that path, and every method's highest free energy is on that same path, which needn't be the lowest by the other methods. These calculations missed their check against measurements. ωB97M-V's barriers are 13 kJ/mol (17%) off on average for molecules in water, and order 49 of 53 clearly different pairs rightly, but its differences are about as far off as the measured ones are large. Against films' etch rates it's 27 kJ/mol (30%) off for Si, Ge and their compounds, and 44 (54%) too low for metals' oxides. It orders only 24 of 35 clear pairs of films rightly, and wrongly makes nitride faster than silica in dilute HF, and Ge slower than Si in H₂O₂.", "In our oxidations by peroxides, ωB97M-V is on average 14 kJ/mol (about 12% of the barrier) above CCSD(T) at 100 highest saddles whose O–O is over 1.7 Å, by up to 49, but on average level with it at 292 shorter ones. So a barrier with a long O–O is probably too high, and its choice between two mechanisms with unlike O–O lengths is unreliable.", "The products' complex is the lowest oxidised form that was found, which may lie further steps beyond the last saddle.", "The etchant's parts start together, and the cost of bringing them together from a dilute bath is left out."], "members": [{"member": "SiH₃–GeH₃", "ωB97M-V": 82.3, "PBE0-D3(BJ)": 73.8, "r²SCAN-D4": 52.3, "LC-ωPBE-D3(BJ)": 102.3, "ωB97M-V in C-PCM": 83.7}, {"member": "SiH₂(GeH₃)–GeH₃", "ωB97M-V": 90.7, "PBE0-D3(BJ)": 81.2, "r²SCAN-D4": 55.4, "LC-ωPBE-D3(BJ)": 114.0, "ωB97M-V in C-PCM": 97.9}, {"member": "SiH(GeH₃)₂–GeH₃", "ωB97M-V": 83.8, "PBE0-D3(BJ)": 74.2, "r²SCAN-D4": 59.0, "LC-ωPBE-D3(BJ)": 106.6, "ωB97M-V in C-PCM": 83.0}, {"member": "Si(GeH₃)₃–GeH₃", "ωB97M-V": 99.3, "PBE0-D3(BJ)": 89.8, "r²SCAN-D4": 62.0, "LC-ωPBE-D3(BJ)": 125.6, "ωB97M-V in C-PCM": 99.7}], "agreement": {"margin": 4.0, "all methods": {"on_each_member's_sign": {"agree": 4, "disagree": 0}, "on_each_pair's_order": {"agree": 1, "disagree": 0, "too_close_to_tell": 5}}, "PBE0-D3(BJ) against ωB97M-V": {"on_each_member's_sign": {"agree": 4, "disagree": 0}, "on_each_pair's_order": {"agree": 5, "disagree": 0, "too_close_to_tell": 1}, "mean_difference": -9.27, "mean_absolute_difference_as_percent_of_the_mean_size": 10.4, "mean_absolute_difference_in_changes_between_members_as_percent_of_their_mean_size": 5.7}, "r²SCAN-D4 against ωB97M-V": {"on_each_member's_sign": {"agree": 4, "disagree": 0}, "on_each_pair's_order": {"agree": 2, "disagree": 0, "too_close_to_tell": 4}, "mean_difference": -31.9, "mean_absolute_difference_as_percent_of_the_mean_size": 35.8, "mean_absolute_difference_in_changes_between_members_as_percent_of_their_mean_size": 73.9}, "LC-ωPBE-D3(BJ) against ωB97M-V": {"on_each_member's_sign": {"agree": 4, "disagree": 0}, "on_each_pair's_order": {"agree": 5, "disagree": 0, "too_close_to_tell": 1}, "mean_difference": 23.1, "mean_absolute_difference_as_percent_of_the_mean_size": 25.9, "mean_absolute_difference_in_changes_between_members_as_percent_of_their_mean_size": 33.5}, "ωB97M-V in C-PCM against ωB97M-V": {"on_each_member's_sign": {"agree": 4, "disagree": 0}, "on_each_pair's_order": {"agree": 4, "disagree": 0, "too_close_to_tell": 2}, "mean_difference": 2.05, "mean_absolute_difference_as_percent_of_the_mean_size": 2.8, "mean_absolute_difference_in_changes_between_members_as_percent_of_their_mean_size": 43.2}}}]}